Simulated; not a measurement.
{"formula": "Ra2CeIrO6", "space_group": "Fm-3m", "property": "magnetic ordering temperature, exchange couplings and magnons", "method": {"name": "r²SCAN linear response, with a classical Monte Carlo", "program": "The DFT code and UppASD 6.0.2"}, "notes": ["These values belong to the calculated collinear order, which may well not be the real one, and another order would have others.", "The spins are turned slightly, with all the electrons free to relax, and the energy is mapped on E = −Σ J e·e over pairs of unit vectors, so a positive J favours parallel spins.", "The Curie–Weiss temperature is much rougher than an ordering temperature, and can have the wrong sign where couplings compete.", "A coupling's neighbours are the number of such pairs that an atom of its first site has, on average.", "The values leave out spin–orbit coupling.", "The remaining notes are on the crystal's structure and ground state.", "Nearly all the compounds of Ra from which the hull is built are copies of like elements' compounds, so a missing competing phase is likelier than usual.", "r²SCAN leaves the 4f electron of trivalent Ce at the Fermi level, which can make an insulator a metal. A partly filled 4f shell has several states in r²SCAN, and a calculation can end in one that is up to 0.1 eV per atom above the lowest.", "Without a U, r²SCAN can turn an insulating oxide or halide with moments into a metal.", "The magnetic orders were compared without spin–orbit coupling, which is strong on Ir, and can change which is lowest.", "r²SCAN can give a metal moments that are too large, or that the real one lacks, and can choose the wrong order."], "caution": "Some of these results are doubtful; see the notes after them.", "values": {"curie_temperature_K": 193, "mean_field_temperature_K": 271, "curie_weiss_temperature_K": 271, "model_keeps_the_order": true, "magnon_bandwidth_meV": 192, "mean_spins_with_what_they_induce_μB": {"Ir": 1.0}, "chief_couplings": [{"pair": "Ir–Ir", "distance_Å": 6.02, "neighbours": 12, "J_meV": 6.59}, {"pair": "Ir–Ir", "distance_Å": 8.51, "neighbours": 6, "J_meV": 1.33}, {"pair": "Ir–Ir", "distance_Å": 10.43, "neighbours": 24, "J_meV": -0.51}, {"pair": "Ir–Ir", "distance_Å": 13.46, "neighbours": 24, "J_meV": -0.26}]}, "structure": {"cell": {"a": 8.514}, "sites": [["Ra", "8c", 0.25, 0.25, 0.25], ["Ce", "4a", 0, 0, 0], ["Ir", "4b", 0.5, 0.5, 0.5], ["O", "24e", 0.2635, 0, 0]], "relaxed_in": "r²SCAN", "starting_structure": "a guess, made by putting other elements into another crystal's structure, with its cell estimated from like compounds, by learned potentials and a fit to DFT's volumes"}, "ground_state": {"method": "r²SCAN", "program": "dft", "energy_above_hull_meV_per_atom": 0, "magnetic_order": "ferromagnetic"}, "notes_on_the_results": {"notes": ["An oxide or a halide without a gap is often a false metal, whose couplings can be far from the real crystal's.", "In this calculation it is a metal.", "All of one atom's couplings add up to: Ir +70.0 meV. The model fades them out between 12 and 24 Å, and each sum is of the faded ones, though the chief couplings are given whole.", "In the model this order is stable against every small turn, so no spiral, canting or other order lies lower.", "Moments this small change their size as they turn, which the model leaves out, so the temperatures may be wrong by a factor of two or more.", "The magnons are from linear spin-wave theory without anisotropy, and the stiffness D of ħω = Dq² is 454 meV Å². That is an exchange stiffness A of 1.2 pJ/m. But the long waves depend too much on distant couplings for that to be given as a value. The higher magnons would be broadened by the electrons' spin flips. The model holds these small moments at a fixed size, so its magnons may be far off.", "The response is on a k-mesh of 512 points, with a smearing of 0.1 eV.", "A metal's distant couplings converge slowly. In our test on 142 metals of up to 16 atoms, by the force theorem, a k-mesh 1.5 times as fine, with the couplings faded out by 36 Å, changed the mean-field temperature by a median 1%. It changed those stiffnesses and magnon speeds that we would give as values by a median 3%, and one in ten by over 14%, and it reversed the order's stability against small turns in 9 of the metals.", "The remaining notes are on the crystal's structure and ground state.", "The gap with spin–orbit coupling isn't given, since it didn't pass our checks.", "The Ir ions lie on a symmetry axis and, by a rough count from the net moment, may have their d level partly filled. Uniform strains that split it led to no clearly lower state, but no run started from a Jahn–Teller distortion that alternates from ion to ion. So r²SCAN could have missed a gap that needs such a distortion, or an order of the orbitals or charges."]}, "run_times": {"this_property": ["r²SCAN single point (10 atoms, 5×5×5 k-mesh, spin-polarised, light settings): 18 s on 4 vCPUs (Intel Xeon).", "r²SCAN single point with exchange couplings (10 atoms, 8×8×8 k-mesh, spin-polarised): 4.5 min on 4 vCPUs (Intel Xeon).", "UppASD, classical Heisenberg Monte Carlo temperature scan with the model's ground state and spin waves (1 spin and 184 couplings per cell, supercells of some thousands of spins): 2.7 min on 2 vCPUs (Intel Xeon).", "Together these used 25 vCPU-minutes."]}}